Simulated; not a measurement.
{"subject": "Segregation of In to the (20-21)[1-210] symmetric tilt boundary of Ru (hcp)", "series": ["Guests at the (20-21)[1-210] symmetric tilt boundary of Ru (hcp), in which the guest changes", "In at the grain boundaries of Ru (hcp), in which the boundary changes", "In at the (20-21)[1-210] symmetric tilt boundary of hcp metals, in which the host changes"], "method": "Plane-wave PAW r²SCAN, at a cutoff of 450 eV, with no spin–orbit coupling, zero-point energy or entropy. The periodic cell has 132 sites and one guest for every 0.72 nm² of the boundary, 8.1 Å from its images. Its size is fixed, and its second boundary, whose atoms are held, is 12.5 Å away. The learned potential PET-MAD proposed forms at the boundary from 23 starts. r²SCAN relaxed 7 of those forms, mostly the likeliest to be lowest. The perfect crystal, in a cell of 96 sites, was searched likewise. The starts had the guest both on sites and in holes, and an atom that it replaces goes to the perfect crystal. A guest beside a vacancy wasn't tried, and a large one may lie lower there. Relaxations ran to 0.015 eV/Å, looser than the program's default, on 5 k-points with a Gaussian smearing of 0.25 eV. Each energy is a single point on 33 k-points, at a smearing of 0.15 eV, with a search for lower electronic states, extrapolated to no smearing. In those the program solves a few k-points and interpolates to the rest, which isn't its default, and the search's trials take a coarser mesh. The other cells' meshes are about as dense. The other methods are such single points on r²SCAN's lowest structures, scaled to their own volume of Ru: PBEsol (360 eV, lengths × 0.9954) and RPBE (360 eV, lengths × 1.0116). Neighbours are an element's atoms up to 1.25 times as far as its nearest. A segregation energy is a form's energy less that of the guest's lowest form in the perfect crystal, so a negative one means that the boundary binds it. Whether the guest would dissolve or precipitate isn't tested.", "known_errors": "In our tests on 14 cases in metals, twice the area moved the lowest segregation energy by 0.04 eV on average (6% of the mean size, and at most 0.20 eV), and the change in the work of separation by 0.05 eV on average (5% of the mean size, and at most 0.39 eV). Harder searches on other potentials found a form over 0.05 eV lower, in the bulk or at the boundary, in none of 40 random cases, and on the faces in 1 of 40.", "lab_check": "This sort missed its lab check, of segregation energies in metals. Differences between guests' enthalpies in one metal were off by 0.43 eV, or 139% of their measured size. The median of three of our higher-energy boundaries stood for a polycrystal. Ours is the lowest site's energy at 0 K, while a measurement is made hot, and averages over many sites.", "clean_boundary": {"method": "r²SCAN", "crystal": "hcp", "disorientation_deg": 30.73, "energy_J_m2": 1.03, "excess_volume_A": 0.12, "work_of_separation_J_m2": 5.5, "roomiest_hole_radius_A": 2.03, "roomiest_hole_radius_in_the_bulk_A": 1.89, "repeat_in_coincidence_cells": 1, "found_by": "A search of 1,447 trials on interatomic potentials, ranked by the learned PET-MAD, varied the grains' slide, the boundary's number of atoms and its repeat, at the crystal's composition. r²SCAN relaxed the lowest candidates, and this is the lowest of those that ended soundly, or the simplest that ties with it."}, "in_the_perfect_crystal": [{"form": "in place of Ru", "r²SCAN": {"site_without_the_guest": {"neighbours": "12 Ru at a mean 2.67 Å", "Voronoi_volume_A3": 13.5}, "guest_to_neighbours_A": {"Ru": [2.72, 2.72, 2.72, 2.72, 2.72, 2.72, 2.76, 2.76, 2.76, 2.76, 2.76, 2.77]}, "guest_Voronoi_volume_A3": 14.6, "largest_move_of_the_host_A": 0.08, "guest_Bader_charge_e": 0.59}}], "at_the_boundary": [{"form": "in place of Ru, on the plane (the roomiest site)", "such_places_per_nm2": 4.18, "r²SCAN": {"site_without_the_guest": {"neighbours": "12 Ru at a mean 2.73 Å", "Voronoi_volume_A3": 14.7}, "guest_to_neighbours_A": {"Ru": [2.74, 2.74, 2.75, 2.75, 2.76, 2.77, 2.84, 2.84, 2.85, 2.85, 2.85, 2.85]}, "guest_Voronoi_volume_A3": 15.7, "largest_move_of_the_host_A": 0.07, "guest_Bader_charge_e": 0.58, "segregation_energy_eV": -1.14}}, {"form": "in place of Ru, 1.3 Å from the plane", "such_places_per_nm2": 8.37, "r²SCAN": {"site_without_the_guest": {"neighbours": "11 Ru at a mean 2.65 Å", "Voronoi_volume_A3": 13.9}, "guest_to_neighbours_A": {"Ru": [2.68, 2.7, 2.7, 2.73, 2.73, 2.73, 2.75, 2.75, 2.75, 2.8, 2.8]}, "guest_Voronoi_volume_A3": 15.2, "largest_move_of_the_host_A": 0.13, "guest_Bader_charge_e": 0.56}}, {"form": "in place of Ru, 2.2 Å from the plane", "such_places_per_nm2": 8.37, "r²SCAN": {"site_without_the_guest": {"neighbours": "12 Ru at a mean 2.67 Å", "Voronoi_volume_A3": 13.5}, "guest_to_neighbours_A": {"Ru": [2.68, 2.68, 2.72, 2.73, 2.73, 2.74, 2.74, 2.75, 2.76, 2.77, 2.77, 2.84]}, "guest_Voronoi_volume_A3": 14.6, "largest_move_of_the_host_A": 0.1, "guest_Bader_charge_e": 0.56}}, {"form": "in place of Ru, 2.4 Å from the plane", "such_places_per_nm2": 8.37, "r²SCAN": {"site_without_the_guest": {"neighbours": "12 Ru at a mean 2.69 Å", "Voronoi_volume_A3": 13.7}, "guest_to_neighbours_A": {"Ru": [2.69, 2.69, 2.69, 2.7, 2.76, 2.77, 2.77, 2.77, 2.83, 2.83, 2.85, 2.85]}, "guest_Voronoi_volume_A3": 14.9, "largest_move_of_the_host_A": 0.12, "guest_Bader_charge_e": 0.56}}, {"form": "in place of Ru, 1.2 Å from the plane", "such_places_per_nm2": 8.37, "r²SCAN": {"site_without_the_guest": {"neighbours": "10 Ru at a mean 2.62 Å", "Voronoi_volume_A3": 13.9}, "guest_to_neighbours_A": {"Ru": [2.51, 2.68, 2.68, 2.68, 2.68, 2.71, 2.71, 2.77, 2.77, 2.79]}, "guest_Voronoi_volume_A3": 15.2, "largest_move_of_the_host_A": 0.15, "guest_Bader_charge_e": 0.51}}, {"form": "in place of Ru, 3.4 Å from the plane (the tightest site)", "such_places_per_nm2": 8.37, "r²SCAN": {"site_without_the_guest": {"neighbours": "12 Ru at a mean 2.66 Å", "Voronoi_volume_A3": 13.3}, "guest_to_neighbours_A": {"Ru": [2.68, 2.68, 2.7, 2.72, 2.72, 2.73, 2.73, 2.74, 2.74, 2.76, 2.77, 2.77]}, "guest_Voronoi_volume_A3": 14.4, "largest_move_of_the_host_A": 0.1, "guest_Bader_charge_e": 0.57}}], "lowest_form": {"segregation_energy_eV": {"r²SCAN": -1.14, "PBEsol": -1.15, "RPBE": -1.08}, "agreement": "The methods agree on the sign. In r²SCAN, PBEsol and RPBE the boundary binds the guest. They span 0.07 eV, or 6% of the largest."}, "cohesion": {"method": "The cell is parted at the weakest cut that was found for the clean boundary (others may be as weak) by 13 Å of vacuum, with a dipole correction, and relaxed. The change in the work of separation is the guest's energy on the faces less that in its lowest form at the boundary (Rice and Wang's measure), so a positive one strengthens it and a negative one embrittles it. This is ideal brittle parting, with no plasticity, and it matters only as far as the guest gathers there. r²SCAN relaxed 3 of the potential's forms on the faces.", "lab_check": "This sort passed its lab check, of the sign of a guest's effect on cohesion in metals. Most of those measurements are loose, and the size of the change is unchecked.", "doubts": ["Some of these results are doubtful; see the notes after them."], "with_the_guest_in_its_lowest_form_on_or_just_under_either_face": {"form": "in place of Ru, 0.3 Å beyond the outermost plane of a face", "r²SCAN": {"site_without_the_guest": {"neighbours": "8 Ru at a mean 2.63 Å"}, "guest_off_that_site_A": 0.57, "guest_to_neighbours_A": {"Ru": [2.76, 2.81, 2.81, 2.83, 2.83, 3.05, 3.05, 3.07]}, "largest_move_of_the_host_A": 0.06, "guest_Bader_charge_e": 0.37, "change_in_work_function_eV": -0.12, "segregation_energy_eV": -2.7}, "change_in_work_of_separation_eV_per_guest": {"r²SCAN": -1.56, "PBEsol": -1.62, "RPBE": -1.49}, "at_this_coverage": {"r²SCAN": {"J_m2": -0.35, "percent_of_the_clean_work": -6.3}}, "agreement": "The methods agree on the sign. In r²SCAN, PBEsol and RPBE it lowers the work of separation of the boundary. They span 0.13 eV, or 8% of the largest."}, "with_the_guest_left_where_that_cut_finds_it": "the same form", "notes_on_the_results": {"doubts": ["In r²SCAN, on the faces, the cell without the guest is magnetic, which may be an artefact."]}}, "structure": {"about": "The lowest form at the boundary, relaxed in r²SCAN, in Å, from the guest outwards. The boundary is normal to z.", "cell": [[8.112, 0.0, 0.0], [-4.056, 8.84, 0.0], [0.0, 0.0, 25.071]], "atoms": "In 0.00 0.00 0.00; Ru 0.00 -2.48 -1.16; Ru 0.00 -2.49 1.16; Ru -1.40 2.37 0.00; Ru 1.40 2.37 0.00; Ru -2.76 0.04 0.00; Ru 2.76 0.05 0.00; Ru 0.00 1.73 2.25; Ru 0.00 1.73 -2.25; Ru -1.37 -0.57 -2.43; Ru -1.37 -0.57 2.43; Ru 1.38 -0.57 -2.43; Ru 1.38 -0.57 2.43; Ru -2.70 -2.42 -1.18; Ru -2.70 -2.42 1.18; Ru 2.70 -2.42 1.18; Ru 2.70 -2.42 -1.18; Ru -2.69 1.69 -2.21; Ru -2.70 1.69 2.21; Ru 2.70 1.69 2.21; Ru 2.70 1.69 -2.21; Ru 0.00 4.18 1.33; Ru 0.00 4.18 -1.33; Ru -4.05 2.33 0.00; Ru 4.06 -0.56 -2.37; Ru 4.06 -0.56 2.37; Ru -1.35 -3.04 -3.41; Ru -1.35 -3.04 3.41; Ru 1.36 -3.04 -3.41; Ru 1.36 -3.04 3.41; Ru 0.00 -1.17 -4.66; Ru 0.00 -1.17 4.66; Ru -1.35 1.09 -4.50; Ru -1.35 1.09 4.50; Ru 1.36 1.09 -4.50; Ru 1.36 1.09 4.50; Ru -2.70 4.17 1.34; Ru -2.70 4.18 -1.34; Ru -1.35 3.55 3.54; Ru 1.35 3.55 3.54; Ru -1.35 3.55 -3.54; Ru 1.35 3.55 -3.54; Ru -2.69 -1.16 -4.67; Ru -2.69 -1.16 4.67; Ru 2.70 -1.16 4.67; Ru 2.70 -1.16 -4.67; Ru 4.06 -3.02 3.39; Ru 4.06 -3.02 -3.39; Ru -4.05 1.09 -4.49; Ru -4.05 1.08 4.50; Ru -4.05 3.53 3.53; Ru -4.05 3.53 -3.53; Ru 0.00 2.93 5.82; Ru 0.00 2.93 -5.82; Ru 0.01 -3.66 -5.63; Ru 0.00 -3.66 5.63; Ru 0.01 0.47 -6.74; Ru 0.00 0.47 6.74; Ru -5.41 4.18 1.34; Ru -5.41 4.18 -1.34; Ru -2.70 2.93 5.82; Ru -2.70 2.93 -5.82; Ru 2.71 2.92 5.82; Ru 2.71 2.93 -5.82; Ru 2.71 -3.65 -5.63; Ru 2.71 -3.65 5.63; Ru -2.70 0.46 -6.74; Ru -2.70 0.46 6.74; Ru 2.71 0.47 -6.74; Ru 2.71 0.46 6.74; Ru -1.35 -1.79 6.93; Ru -1.35 -1.79 -6.93; Ru 1.36 -1.79 -6.93; Ru 1.36 -1.79 6.93; Ru 4.06 -1.79 6.93; Ru 4.06 -1.79 -6.93; Ru -1.35 2.31 8.06; Ru -1.35 2.31 -8.06; Ru 1.35 2.31 8.06; Ru 1.35 2.31 -8.06; Ru 5.41 -3.65 5.63; Ru 5.41 -3.65 -5.63; Ru -1.35 -4.28 -7.88; Ru -1.35 -4.28 7.88; Ru 1.36 -4.28 -7.88; Ru 1.36 -4.28 7.89; Ru -1.35 -0.15 -9.02; Ru -1.35 -0.15 9.02; Ru 1.36 -0.15 -9.02; Ru 1.36 -0.15 9.02; Ru -4.05 2.31 8.06; Ru -4.05 2.31 -8.06; Ru 0.00 -2.43 9.15; Ru 0.00 -2.43 -9.15; Ru -2.70 -2.43 9.15; Ru -2.70 -2.43 -9.15; Ru 4.06 -4.28 -7.88; Ru 4.06 -4.28 7.88; Ru 2.71 -2.43 -9.15; Ru 2.71 -2.43 9.15; Ru 4.06 -0.15 -9.02; Ru 4.06 -0.15 9.02; Ru 0.00 1.70 10.33; Ru 0.00 1.70 -10.33; Ru -2.70 1.70 10.33; Ru -2.70 1.70 -10.33; Ru 2.71 1.70 -10.33; Ru 2.71 1.70 10.33; Ru -1.35 3.94 -10.17; Ru -1.35 3.94 10.17; Ru 1.36 3.94 10.17; Ru 1.36 3.94 -10.17; Ru 0.00 -0.79 -11.20; Ru 0.00 -0.79 11.20; Ru -2.70 -0.79 -11.20; Ru -2.70 -0.79 11.20; Ru 2.71 -0.79 -11.20; Ru 2.71 -0.79 11.20; Ru -4.05 3.94 -10.17; Ru -4.05 3.94 10.17; Ru -1.35 -3.03 11.36; Ru -1.35 -3.03 -11.36; Ru 1.36 -3.03 11.36; Ru 1.36 -3.03 -11.36; Ru 4.06 -3.03 11.36; Ru 4.06 -3.03 -11.36; Ru -1.35 1.08 -12.54; Ru 1.36 1.08 -12.54; Ru 0.00 3.35 -12.54; Ru -4.05 1.08 -12.54; Ru -2.70 3.35 -12.54; Ru -5.40 3.35 -12.54"}, "run_times": ["relaxations with the learned potential PET-MAD, which propose the guest's sites, 3 runs (96 to 132 atoms): 121 to 186 s each on 16 vCPUs (AMD EPYC, Intel Xeon).", "r²SCAN relaxation, 13 runs (96 to 132 atoms): 79 to 714 s each on 8 vCPUs (AMD EPYC, AMD EPYC 9755, Intel Xeon).", "r²SCAN single point, with a search for lower electronic states, in the DFT code, 2 runs (96 atoms): 659 to 3,491 s each on 8 vCPUs (AMD EPYC, Intel Xeon).", "PBEsol stresses of the perfect crystal, for its lattice, in the DFT code (2 atoms): 13 s on 16 vCPUs (AMD EPYC).", "PBEsol single point, with a search for lower electronic states, in the DFT code, 2 runs (96 atoms): 295 to 396 s each on 8 vCPUs (AMD EPYC, Intel Xeon).", "RPBE stresses of the perfect crystal, for its lattice, in the DFT code (2 atoms): 13 s on 16 vCPUs (AMD EPYC).", "RPBE single point, with a search for lower electronic states, in the DFT code, 2 runs (96 atoms): 255 to 1,150 s each on 8 vCPUs (AMD EPYC, Intel Xeon).", "r²SCAN single point, with a search for lower electronic states, in the DFT code, 7 runs (132 atoms): 1,157 to 2,902 s each on 16 vCPUs (AMD EPYC, AMD EPYC 9755, Intel Xeon, Intel Xeon Platinum 8259CL).", "PBEsol single point, with a search for lower electronic states, in the DFT code, 2 runs (132 atoms): 23 to 30 s each on one H100.", "PBEsol single point, with a search for lower electronic states, in the DFT code, 2 runs (132 atoms): 21 to 32 s each on one H200.", "RPBE single point, with a search for lower electronic states, in the DFT code, 2 runs (132 atoms): 23 to 33 s each on one H100.", "RPBE single point, with a search for lower electronic states, in the DFT code, 2 runs (132 atoms): 25 to 38 s each on one H200.", "r²SCAN relaxation (132 atoms): 428 s on 16 vCPUs (AMD EPYC).", "r²SCAN relaxation, 4 runs (132 to 133 atoms): 17 to 24 s each on one H100.", "r²SCAN single point, with a search for lower electronic states, in the DFT code, in which at least one calculation stopped for want of memory (132 atoms): 4,248 s on 16 vCPUs (AMD EPYC).", "r²SCAN single point, with a search for lower electronic states, in the DFT code (132 atoms): 178 s on one H200.", "r²SCAN single point, with a search for lower electronic states, in the DFT code, 2 runs (132 atoms): 138 to 209 s each on one H100."]}